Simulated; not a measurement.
{"title": "Diffusion of Zr through Ta₄N₅, as an interstitial", "series": ["Guests in Ta₄N₅, between the sites", "Zr in conducting nitrides, between the sites"], "method": "Plane-wave PAW DFT in our DFT code, in a neutral periodic cell of the ideal crystal, of fixed size, at 0 K, with no zero-point energy or spin–orbit coupling. The learned potentials PET-MAD-S 1.6 and PET-OMat-S 1.0 proposed starting structures, and give none of the values. r²SCAN relaxed them with quicker settings: a 2×2×2 k-mesh, a smearing of 0.2 eV, coarser grids, larger cores for a host's late metals, and plane waves that fade out around 390 eV. r²SCAN's energies are single points at those structures, on a 5×5×5 mesh (interpolated from a coarser one) with that cutoff at 510 eV and a search for lower electronic and magnetic states, and are extrapolated from a smearing of 0.1 eV to none. PBEsol, RPBE and optB86b-vdW gave single points on the coarse mesh, with spin only where r²SCAN has moments and with those structures stretched to each one's own lattice, and take r²SCAN's correction for the mesh. Tantalum has 13 valence electrons.", "search": "As the barrier was high, each potential first led a narrow search of its own. Since a low form had been set aside, a wider search let a displaced atom go about 6.2 Å from the guest, in place of 4.7. That one isn't kept. In the one that is, the potential found 22 forms and tried 101 paths between them. Over all the searches, r²SCAN made 62 relaxations, screened the saddles that could matter by single points, and made 29 climbing-image elastic bands, from bent starts. No saddle's vibrations were calculated. The search lets the guest push out a host atom that stays near, but adds no other defect to the ideal crystal. This is diffusion through the perfect lattice, while in a real film grain boundaries are often much faster.", "definitions": "The migration barrier is the highest saddle of the lowest path found on which the guest can travel without end, over the defect's lowest form. The highest saddle over the guest's own element is the solution energy plus the barrier. The guest comes from hexagonal close-packed Zr. A relaxation volume is by how much the defect would swell the crystal at a fixed shape (which the bulk modulus also assumes), and directions are on the conventional cell's three axes.", "known_errors": "Interstitials' barriers in compounds haven't been checked against measurements. In tests, a final mesh 1.6 times as dense moved 9 barriers by 0.01 eV on average (0.4% of their size, and 0.03 eV at most), and 21 vacancies' formation energies by 0.03 eV on average (1.4% of their size, and 0.13 eV at most). Cells of twice the size moved 14 barriers by 0.09 eV on average (3.0% of their size, and 0.39 eV at most), and 12 vacancies' formation energies by 0.07 eV on average (2.3% of their size, and 0.29 eV at most). VASP in our DFT code's place moved 7 barriers by 0.01 eV on average (0.3% of their size, and 0.02 eV at most), and 4 vacancies' formation energies by 0.01 eV on average (0.3% of their size, and 0.02 eV at most). The search can miss a lower path or form. Of 53 routes that a test searched again, twice as hard and with other potentials, 4 ended with a saddle or a resting form over 0.1 eV lower, and 2 with one that much higher, by up to 23% of the barrier. ", "host": {"name": "Ta₄N₅", "structure": "rock salt with ordered vacancies on a fifth of the metal sites", "space_group": "I4/m (87)", "r²SCAN lattice constants, Å": [6.864, 6.864, 4.267], "r²SCAN bulk modulus, GPa": 311, "supercell": "135 sites, at least 12.6 Å from their images", "formation energy, eV per atom": {"r²SCAN": -1.26, "PBEsol": -1.26, "RPBE": -0.89, "optB86b-vdW": -1.26}, "r²SCAN mean Bader charges, e": {"Ta": 2.19, "N": -1.75}, "r²SCAN chemical potentials, in eV from the pure elements'": {"Ta-rich": {"Ta": 0.0, "N": -2.27}, "N-rich (where Ta vacancies cost nothing)": {"Ta": -1.96, "N": -0.7}}}, "values": {"migration barrier, eV": {"r²SCAN": 5.36, "PBEsol": 5.8, "RPBE": 5.14, "optB86b-vdW": 5.54}, "solution energy, eV": {"r²SCAN": -0.72, "PBEsol": -1.0, "RPBE": -0.38, "optB86b-vdW": -0.91}, "highest saddle over the guest's own element, eV": {"r²SCAN": 4.64, "PBEsol": 4.8, "RPBE": 4.76, "optB86b-vdW": 4.62}, "directions": "That barrier is for travel in all three dimensions.", "agreement": "r²SCAN, PBEsol, RPBE and optB86b-vdW put the migration barrier from 5.14 to 5.80 eV, a spread of 12% of r²SCAN's value."}, "rates": {"about": "Each is log₁₀ of a rate in s⁻¹, as ν exp(−E/kT) with that functional's energy. ν is 4.1 THz, the frequency in a sine-shaped well of the limiting hop's r²SCAN height, length and mass. That leaves out the entropy and the number of equivalent hops, which can add two or more decades, and an error of 0.1 eV is 0.75 decades at 400 °C.", "one interstitial's passages over the highest saddle": {"100 °C": {"r²SCAN": -59.8, "PBEsol": -65.7, "RPBE": -56.8, "optB86b-vdW": -62.2}, "400 °C": {"r²SCAN": -27.5, "PBEsol": -30.8, "RPBE": -25.9, "optB86b-vdW": -28.8}, "800 °C": {"r²SCAN": -12.6, "PBEsol": -14.6, "RPBE": -11.5, "optB86b-vdW": -13.4}}}, "the lowest form, in r²SCAN": {"form": "The guest is on a site of Ta, 0.07 Å from its centre. An atom of Ta (4.4 Å from the guest) lies off the sites, 2.14 Å from an atom of N.", "guest's nearest atoms' distances, Å": {"N": [2.17, 2.17, 2.18, 2.2, 2.21, 2.26]}, "guest's Bader charge, e": 2.17, "guest's Bader volume, Å³": 10.3, "guest's moment, μB": 0.0, "relaxation volume, Å³": 11.0, "atoms around the guest (x y z from it, Å)": "N 0.07 -0.14 -2.17; N 0.68 2.06 0.01; N 0.07 -0.13 2.17; N -2.07 0.74 0.02; N -0.63 -2.12 -0.02; N 2.11 -0.80 0.02; Ta 2.60 1.44 0.01; Ta -1.99 0.52 2.20; Ta -2.04 0.52 -2.17; Ta -1.23 2.78 0.02; Ta -0.77 -2.17 2.15; Ta -0.76 -2.17 -2.19; Ta 2.21 -0.67 -2.18; Ta 2.18 -0.66 2.23; Ta 1.35 -3.00 0.03"}, "the highest saddle, in r²SCAN": {"on a hop in which": "an atom of Ta moves 2.86 Å", "that atom's nearest atoms' distances, Å": {"N": [1.9, 1.97, 2.05, 2.17]}, "guest's nearest atoms' distances, Å": {"N": [2.12, 2.16, 2.21, 2.23, 2.25, 2.26]}, "guest's Bader charge, e": 2.06, "guest's Bader volume, Å³": 10.4, "guest's moment, μB": 0.0, "relaxation volume, Å³": 20.5, "atoms around the guest (x y z from it, Å)": "N 0.40 0.27 -2.06; N -0.63 -2.06 0.00; N -2.10 0.69 0.01; N 2.16 -0.57 0.00; N 0.04 0.04 2.25; N 0.63 2.17 0.03; Ta -1.93 0.79 2.15; Ta -0.77 -1.95 2.19; Ta 1.99 -0.73 2.21; Ta 0.79 2.03 2.23; Ta 1.53 -2.73 -0.09; Ta -2.79 -1.50 -0.14; Ta 2.16 -0.86 -2.21; Ta -2.25 1.09 -2.06; Ta 2.82 1.62 -0.04; Ta -1.53 2.87 0.00; Ta 0.95 2.24 -2.17; Ta -0.70 -0.66 -3.30"}, "path": {"about": "Energies here are r²SCAN's with the quicker settings, over form A, which is the lowest with the final ones. These hops can be repeated without end, and each round advances the guest by 4.27 Å along [0 0 1] on average.", "forms": {"A": {"energy, eV": 0.0, "form": "The guest is on a site of Ta, 0.07 Å from its centre. An atom of Ta (4.4 Å from the guest) lies off the sites, 2.14 Å from an atom of N."}, "B": {"energy, eV": 0.1, "form": "The guest lies off the sites, 2.13 Å from the nearest."}, "C": {"energy, eV": 1.3, "form": "The guest lies off the sites, 2.07 Å from the nearest. Empty or shared site: Ta (2.9 Å from the guest). An atom of Ta (4.1 Å from the guest) lies off the sites, 2.04 Å from an atom of N."}, "D": {"energy, eV": 0.2, "form": "The guest is on a site of Ta, 0.09 Å from its centre. An atom of Ta (3.2 Å from the guest) lies off the sites, 2.18 Å from an atom of N."}, "E": {"energy, eV": 1.34, "form": "The guest is on a site of Ta, 0.1 Å from its centre. Empty or shared site: Ta (2.9 Å from the guest). An atom of Ta (3.1 Å from the guest) lies off the sites, 2.14 Å from an atom of N. An atom of Ta (3.1 Å from the guest) lies off the sites, 2.14 Å from an atom of N."}}, "hops": [{"from": "B", "to": "C", "in which": "an atom of Ta moves 2.86 Å", "top, eV": 5.14}, {"from": "C", "to": "D", "in which": "the guest moves 2.91 Å", "top, eV": 4.91}, {"from": "D", "to": "E", "in which": "an atom of Ta moves 3.0 Å", "top, eV": 5.07}, {"from": "E", "to": "D", "in which": "an atom of Ta moves 3.0 Å", "top, eV": 5.07}, {"from": "D", "to": "C", "in which": "the guest moves 2.91 Å", "top, eV": 4.91}, {"from": "C", "to": "B", "in which": "an atom of Ta moves 2.86 Å", "top, eV": 5.14}]}, "run_times": ["r²SCAN relaxation of the perfect supercell, in our DFT code (135 atoms): 188 s on 16 vCPUs (AMD EPYC).", "r²SCAN single points at the full cutoff, on the fine mesh with a search for lower electronic states, and on the coarse mesh, in our DFT code (135 atoms): 647 s on 16 vCPUs (AMD EPYC).", "single points in PBEsol, RPBE, optB86b-vdW, in our DFT code (135 atoms): 196 s on 8 vCPUs (AMD EPYC).", "relaxations of a reference crystal or molecule in each functional, in our DFT code, 8 runs (1 to 9 atoms): 5 to 170 s each on 8 vCPUs (AMD EPYC).", "a search for forms and paths with the learned potential PET-MAD-S 1.6, which only proposes structures, 2 runs (136 atoms): 3,957 to 5,733 s each on 8 vCPUs (AMD EPYC, Intel Xeon).", "a stretch of the search for the lowest path, which is many r²SCAN relaxations and elastic bands, in our DFT code, 3 runs (136 atoms): 274 to 466 s each on one H100.", "a search for forms and paths with the learned potential PET-OMat-S 1.0, which only proposes structures (136 atoms): 1,384 s on 8 vCPUs (AMD EPYC).", "r²SCAN single points at the full cutoff, on the fine mesh with a search for lower electronic states, and on the coarse mesh, in our DFT code, 6 runs (136 atoms): 40 to 60 s each on one H100.", "single points in PBEsol, RPBE, optB86b-vdW, in our DFT code (136 atoms): 38 s on one H100."]}